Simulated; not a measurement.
{"formula": "Sc2NiIr3", "space_group": "R-3m", "property": "Bader charges", "method": {"name": "r²SCAN, with Bader's analysis of the density", "program": "our DFT code", "known_error": "In our tests on over 100 crystals, our DFT code's and VASP's mean charges of an element differed by 0.01 e in the median, and by about 0.3 e at most, in perchlorates, where our DFT code's match a calculation with all the electrons."}, "notes": ["A Bader charge is not an oxidation state: in a salt it's usually smaller, and in an alloy it also counts how the atoms share the space.", "Our own script averages the atoms' charges, and gives any maximum of the density on a bond between two like atoms of a non-metal or metalloid to those atoms.", "Electrons between the atoms, as in an electride, count as an atom's unless the density has a maximum there.", "The values leave out spin–orbit coupling."], "values": {"mean_charges_e": {"Sc": 1.64, "Ni": -0.1, "Ir": -1.06}, "mean_basin_volumes_Å3": {"Sc": 10.5, "Ni": 12.2, "Ir": 20.4}}, "structure": {"cell": {"a": 5.239, "c": 11.904}, "sites": [["Sc", "6c", 0, 0, 0.3738], ["Ni", "3a", 0, 0, 0], ["Ir", "9d", 0.5, 0, 0.5]], "relaxed_in": "r²SCAN", "starting_structure": "a guess, made by putting other elements into a known structure and scaling its cell"}, "ground_state": {"method": "r²SCAN", "program": "our DFT code", "energy_above_hull_meV_per_atom": 8, "magnetic_order": "none"}, "run_times": {"this_property": ["Our DFT code, r²SCAN single point with Bader charges (6 atoms, 10×10×10 k-mesh): 23 s on 4 vCPUs (AMD EPYC)."]}}